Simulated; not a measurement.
{"formula": "Sc2Cu4Be3", "space_group": "Fmmm", "property": "Bader charges", "method": {"name": "r²SCAN, with Bader's analysis of the density", "program": "our DFT code", "known_error": "In our tests on over 100 crystals, our DFT code's and VASP's mean charges of an element differed by 0.01 e in the median, and by about 0.3 e at most, in perchlorates, where our DFT code's match a calculation with all the electrons."}, "notes": ["A Bader charge is not an oxidation state: in a salt it's usually smaller, and in an alloy it also counts how the atoms share the space.", "Our own script averages the atoms' charges, and gives any maximum of the density on a bond between two like atoms of a non-metal or metalloid to those atoms.", "Electrons between the atoms, as in an electride, count as an atom's unless the density has a maximum there."], "structure": {"cell": {"a": 4.607, "b": 8.196, "c": 11.934}, "sites": [["Sc", "8i", 0, 0, 0.3651], ["Cu", "16m", 0, 0.1677, 0.1638], ["Be", "4a", 0, 0, 0], ["Be", "8e", 0.25, 0.25, 0]], "relaxed_in": "r²SCAN", "starting_structure": "a guess, made by putting other elements into another crystal's structure, and relaxing or resizing it with learned potentials"}, "values": {"mean_charges_e": {"Sc": 1.53, "Cu": -1.22, "Be": 0.6}, "mean_basin_volumes_Å3": {"Sc": 10.6, "Cu": 17.6, "Be": 7.0}}, "ground_state": {"method": "r²SCAN", "program": "our DFT code", "energy_above_hull_meV_per_atom": 0, "magnetic_order": "none"}, "run_times": {"this_property": ["Our DFT code, r²SCAN single point with Bader charges (9 atoms, 864 k-points): 39 s on 4 vCPUs (Intel Xeon)."]}}